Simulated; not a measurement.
{"material": "R-3m KDyS₂(0001) on R-3m Ba₂NF(0001)", "family": "junctions of semiconductors and insulators", "design": {"substrate": "Ba2NF", "film": "KDyS2", "fit": 1}, "method": "One abrupt interface between two stoichiometric slabs in vacuum, at 0 K, with the film strained to the substrate. Indices are on the axes of each space group's standard setting. Each crystal was relaxed beforehand in r²SCAN+rVV10 in VASP. The learned potential PET-MAD ranked its faces and endings, and with D3 chose the arrangement, and but for magnetic metals and some other magnets set the film's thinning and inner displacements and each slab's far face, which DFT holds as they are. r²SCAN+rVV10 in our DFT code (PAW, 480 eV, dipole correction) relaxed up to 6 Å on each side of the interface, and the same atoms of each slab alone, for up to three pairs of endings. The values are those of the pair with the highest work of separation less the cost of its two cuts, which is the potential's less what the bare slabs gain in DFT. Band edges are those of the unstrained bulk crystals in HSE06, plus any spin–orbit shift from r²SCAN in VASP, lined up by the atoms' potentials in each slab's middle, and followed to the interface along any field there.", "check_against_measurements": {"summary": "The valence offsets were compared with published measurements on 103 pairs, whatever face was measured, and the conduction offsets on 40, many of them derived from measured gaps. They were 0.91 and 0.93 eV off (root mean square). Half of the valence offsets were within 0.38 eV, but 19 missed by over 1 eV, and the worst by 3.9 eV. Sorted afterwards, those with a face that is said to be made neutral by a partly filled plane, or with a warning of a field, did no better than predicting no change, and those with a gap of over 6 eV were about 1.2 eV off. The work and the dipole are unchecked. About a fifth of the library was added after this comparison: most of its magnets, ordered alloys and semimetals, every crystal of over 24 atoms, and those with Pr, Nd or a noble gas.", "properties": {"valence offset": {"bar": "missed, with a mean error in a change of 0.92 eV, against a bar of 0.35 and 1.76 for predicting no change", "least_change_taken_as_resolved": "0.95 eV"}, "conduction offset": {"bar": "missed, with a mean error in a change of 0.70 eV, against a bar of 0.35 and 1.42 for predicting no change", "least_change_taken_as_resolved": "0.95 eV"}}}, "known_limit": "Where our DFT code holds a lanthanide's 4f shell in the core, it uses pslibrary's PAW files with an added f projector. That projector was set by agreement with VASP, so a repeat in VASP isn't wholly independent. Our DFT code often warns that a k-mesh, which is shifted off Γ, lacks the crystal's symmetry. For 107 bulk crystals with that warning, the HSE06 gaps were within 0.1 eV of VASP's. Its effect on the slabs is untested.", "warnings": ["The 4f electrons of Dy are held in the core, as for a trivalent atom, by pslibrary's PAW files with an added f projector that was set by agreement with VASP.", "Nothing tests how far the two crystals would react in time, or whether this interface could be grown. Other faces, endings or oxygen contents can give very different values."], "caution": "Some of these results are doubtful; see the notes after them.", "substrate": {"formula": "Ba2NF", "space_group": "R-3m", "lattice_lengths_A": [3.977, 3.977, 19.709], "face": "(0001)", "cells_in_the_ending": 2, "outer_planes_before_relaxing": "F, Ba₂ at 1.8 Å", "on_the_relaxed_bare_face": "each element's outermost atom lies at a depth of 0.0 Å for F, 1.3 Å for Ba and 2.7 Å for N", "hse06_gap_eV": 1.84, "r2scan_rvv10_gap_without_spin_orbit_coupling_eV": 1.1, "spin_orbit_coupling_included": true, "bare_ionisation_energy_eV": 3.39, "bare_electron_affinity_eV": 1.55}, "film": {"formula": "KDyS2", "space_group": "R-3m", "lattice_lengths_A": [4.018, 4.018, 21.822], "face": "(0001)", "cells_in_the_ending": 2, "outer_planes_before_relaxing": "K, S₂ at 2.2 Å", "on_the_relaxed_bare_face": "each element's outermost atom lies at a depth of 0.0 Å for K, 1.8 Å for S and 3.3 Å for Dy", "note": "The lattice lengths are the unstrained crystal's, and the bare levels the strained film's.", "hse06_gap_eV": 3.16, "r2scan_rvv10_gap_without_spin_orbit_coupling_eV": 2.63, "spin_orbit_coupling_included": true, "bare_ionisation_energy_eV": 2.25, "bare_electron_affinity_eV": -0.91}, "fit": "2 cells of KDyS₂(0001) on 2 of Ba₂NF(0001), with [11-20] along [11-20], in 27.4 Å² and 56 atoms; the film is strained by −1.0% and −1.0% in the plane and +0.8% along its normal", "values": {"valence_offset_eV": 0.79, "conduction_offset_eV": 2.11, "work_of_separation_J_per_m2": 0.38, "shortest_distance_across_A": 2.73, "interface_dipole_eV": -0.35, "alignment": "staggered (type II), with the lower conduction edge in Ba₂NF and the higher valence edge in KDyS₂"}, "standard_errors": {}, "definitions": {"valence_offset_eV": "The film's valence edge less the substrate's.", "conduction_offset_eV": "The film's conduction edge less the substrate's.", "work_of_separation_J_per_m2": "The energy to part the interface into two relaxed slabs, with the film still strained.", "shortest_distance_across_A": "The shortest distance between an atom of the substrate and one of the film.", "interface_dipole_eV": "How far joining raises the film's levels against the substrate's, from where a common vacuum level puts them."}, "search": ["the learned potential PET-MAD, with D3's dispersion, relaxed 32 placings, and has a work of separation of 0.44 J/m² for this one", "Ba₂NF(0001) is made neutral by a partly filled outer plane, and ends, before relaxing and in 2 cells of its face, in F, Ba₂ at 1.8 Å", "KDyS₂(0001) is made neutral by a partly filled outer plane, and ends, before relaxing and in 2 cells of its face, in K, S₂ at 2.2 Å", "the potential has no spin, and was given Y in place of Dy"], "other_endings": [], "bonding": "shortest distance across 2.73 Å (K–F, the film's atom first); contacts within 1.17 times their covalent radii and 0.7 Å of both atoms' shortest: K–F 7.3 per nm² at 2.73–2.74 Å", "structure": {"cell_A": [[-1.988, 3.444, 0.0], [-5.965, -3.444, 0.0], [0.0, 0.0, 64.0]], "symbols": "F Ba Ba N N Ba Ba F F Ba Ba N N Ba Ba F F Ba Ba N N Ba Ba F F Ba Ba N N Ba Ba F K S S Dy Dy S S K K S S Dy Dy S S K K S S Dy Dy S S K", "substrate_atoms": 32, "positions_from_the_learned_potential_A": [[-2.01, -1.15, 7.71], [-5.93, 1.16, 9.07], [-2.05, 1.11, 8.98], [-3.99, -0.0, 10.46], [-0.01, 0.01, 10.69], [-5.99, -1.16, 12.08], [-1.96, -1.13, 12.03], [-1.99, 1.15, 13.94], [-5.97, 1.15, 13.94], [-3.98, -0.0, 15.72], [-1.99, 3.44, 15.72], [-3.98, 2.3, 17.22], [-5.97, -1.15, 17.22], [-5.97, 1.15, 18.72], [-1.99, 1.15, 18.72], [-1.99, 3.44, 20.51], [-3.98, -0.0, 20.51], [-3.98, 2.3, 22.29], [-5.97, -1.15, 22.29], [-1.99, 1.15, 23.79], [-5.97, 1.15, 23.79], [-3.98, 0.0, 25.29], [-7.95, 0.0, 25.29], [-5.97, -1.15, 27.07], [-3.98, 2.3, 27.07], [-2.04, 1.14, 28.96], [-3.99, -2.3, 28.9], [-0.0, -0.0, 30.55], [-3.98, -0.02, 30.32], [-2.04, -1.16, 31.98], [-6.01, -1.17, 31.91], [-1.97, 1.16, 33.32], [-2.31, 3.24, 56.29], [-6.32, 0.94, 54.4], [-2.33, 0.94, 54.43], [-4.34, 2.07, 52.93], [-6.3, -1.35, 52.89], [-2.35, 3.22, 51.4], [-4.31, -0.2, 51.4], [-2.34, 0.94, 49.26], [-6.31, 0.94, 49.26], [-6.31, -1.36, 47.1], [-4.32, 2.08, 47.1], [-4.32, -0.21, 45.6], [-2.33, 3.23, 45.6], [-2.34, 0.93, 44.1], [-6.31, 0.93, 44.1], [-4.32, 2.08, 41.93], [-6.31, -1.36, 41.93], [-2.33, 3.24, 39.81], [-4.32, -0.21, 39.83], [-6.29, 0.94, 38.28], [-2.35, 0.92, 38.29], [-4.34, 2.08, 36.81], [-6.29, -1.34, 36.8], [-0.4, -0.23, 34.97]], "relaxed_positions_A": [[-2.01, -1.15, 7.71], [-5.93, 1.16, 9.07], [-2.05, 1.11, 8.98], [-3.99, -0.0, 10.46], [-0.01, 0.01, 10.69], [-5.99, -1.16, 12.08], [-1.96, -1.13, 12.03], [-1.99, 1.15, 13.94], [-5.97, 1.15, 13.94], [-3.98, 0.0, 15.72], [-1.99, 3.44, 15.72], [-3.98, 2.3, 17.22], [-5.97, -1.15, 17.22], [-5.97, 1.15, 18.72], [-1.99, 1.15, 18.72], [-1.99, 3.44, 20.51], [-3.98, 0.0, 20.51], [-3.98, 2.3, 22.29], [-5.97, -1.15, 22.29], [-1.99, 1.15, 23.79], [-5.97, 1.15, 23.79], [-3.98, 0.0, 25.29], [-7.95, 0.0, 25.29], [-5.97, -1.15, 27.07], [-3.98, 2.3, 27.07], [-2.01, 1.14, 28.9], [-3.98, -2.29, 28.84], [0.01, 0.01, 30.51], [-3.95, 0.01, 30.24], [-2.0, -1.15, 31.92], [-5.98, -1.15, 31.87], [-1.95, 1.17, 33.19], [-2.34, 3.23, 56.28], [-6.34, 0.93, 54.4], [-2.35, 0.93, 54.42], [-4.36, 2.06, 52.93], [-6.32, -1.36, 52.89], [-2.37, 3.21, 51.4], [-4.34, -0.22, 51.4], [-2.36, 0.93, 49.26], [-6.34, 0.93, 49.26], [-6.34, -1.37, 47.09], [-4.35, 2.07, 47.09], [-4.35, -0.22, 45.59], [-2.36, 3.22, 45.59], [-2.36, 0.92, 44.09], [-6.34, 0.92, 44.09], [-4.35, 2.07, 41.92], [-6.34, -1.37, 41.92], [-2.36, 3.22, 39.76], [-4.35, -0.22, 39.78], [-6.32, 0.93, 38.26], [-2.38, 0.91, 38.26], [-4.38, 2.06, 36.76], [-6.32, -1.36, 36.77], [-0.42, -0.25, 34.96]], "largest_force_eV_per_A": 0.051}, "notes_on_the_results": {"warnings": ["Ba₂NF's bare levels, and so the dipole, are those of its partly filled plane, and may be far from a real surface's. So may the line-up, where the crystals hardly bond.", "KDyS₂'s bare levels, and so the dipole, are those of its partly filled plane, and may be far from a real surface's. So may the line-up, where the crystals hardly bond."]}, "run_times": ["structure search with the learned potential PET-MAD and D3 (56 atoms): 154 s on 16 vCPUs (AMD EPYC).", "r²SCAN+rVV10 potentials and edges of a bulk crystal in our DFT code, 2 runs (4 atoms): 5 to 7 s each on 16 vCPUs (AMD EPYC).", "HSE06 band edges of a bulk crystal in our DFT code (4 atoms): 5 s on 16 vCPUs (AMD EPYC).", "HSE06 band edges of a bulk crystal in our DFT code (4 atoms): 57 s on 16 vCPUs (AMD EPYC).", "r²SCAN+rVV10 relaxation of a slab in our DFT code, 3 runs (24 to 56 atoms): 35 to 145 s each on 16 vCPUs (AMD EPYC, Intel Xeon).", "r²SCAN+rVV10 single point of a slab in our DFT code, 3 runs (24 to 56 atoms): 17 to 124 s each on 16 vCPUs (AMD EPYC, Intel Xeon)."]}